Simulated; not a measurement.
{"subject": "Diffusion of O along the coincidence interface of W(110) with N-terminated TiN(111)", "series": ["Solutes and the host's own atoms diffusing along the coincidence interface of W(110) with N-terminated TiN(111), in which the moving element changes", "Diffusion of O along interfaces of W (bcc), in which the liner or cap changes"], "method": "Plane-wave PAW r²SCAN, at a cutoff of 540 eV, with no spin–orbit coupling, zero-point energy, tunnelling or entropy. The periodic cell has 174 sites and one defect, 7.8 Å from its images. Its size is fixed, as are the atoms at its second interface, 12.5 Å away through the W and 8.9 Å on the other side. The perfect crystal's cell has 128 sites, and meshes that are about as dense. A learned potential proposed the defect's forms and the hops between them, some of several atoms at once, from 4.5 Å into the W, where heights are negative, to 1.0 Å beyond the interface. The guest wasn't tried on the sites of the TiN or inside that, where it may lie lower. An optimiser of ours then relaxed on r²SCAN's forces the forms that might be lowest, and the forms and saddles of the lowest routes, aiming at 0.03 eV/Å, on 4 k-points and with a Gaussian smearing of 0.25 eV. Those runs had no spin. For some lesser hop it found only a path that stays under the route's top, and no saddle. Hops in which atoms pass from site to site in a ring round the cell were left out. Each relaxed hop was traced from end to end, in steps that move no atom by more than about 1 Å, so a short one may have no points but its ends and its top. No frequencies were calculated. Each energy is a single point on 28 k-points, with a search for lower electronic states, extrapolated from a smearing of 0.15 eV. There the program solves a few k-points and interpolates to the rest, and the search's trials take a coarser mesh. The other methods are such single points on r²SCAN's deciding structures, on 28 k-points, scaled to their own volume of W: PBEsol (510 eV, lengths × 0.9952) and RPBE (510 eV, lengths × 1.0091). Lengths, charges and moments are r²SCAN's. A route is a chain of hops that carries O on without end, at least partly along the named direction, and its migration barrier is its highest point over that defect's lowest form. Each activation energy counts from the lowest state in its own cell, so where the interface binds the mover it can have a higher one than the crystal and still carry more. An activation energy adds the cost of forming that defect from the lowest state of O in the same cell, with the host's atoms taken from or given to the perfect crystal. O was made to travel only as an interstitial.", "known_errors": "In random cases without a gap, a second search, twice as hard and on another potential, changed the easiest direction's value by 0.03 eV on average (2% of the mean value), and by over 0.1 eV in 4 of 32, and the other direction's by 0.02 eV on average (1% of the mean value), and by over 0.1 eV in 3 of 32. In tests, mostly of metals' grain boundaries, a new search in a cell of about twice the area changed the easiest direction's value by 0.15 eV on average (8% of the mean value), and by over 0.1 eV in 7 of 12, and the other direction's by 0.13 eV on average (6% of the mean value), and by over 0.1 eV in 3 of 11. One ordered boundary or interface at 0 K isn't a real one, which is more disordered and has many routes.", "lab_check": "This sort missed its lab check, of activation energies along wires' interfaces. Differences between liners or caps were off by 0.39 eV, or 128% of their measured size. Real liners and caps are often amorphous, and ours are crystals.", "clean_interface": {"method": "r²SCAN", "surface_cells_of_wire_and_partner": [14, 13], "angle_between_their_shortest_lattice_vectors_deg": 0.8, "wire_strain_percent": 0, "partner_principal_strains_percent": [0.8, -2.2], "wire_thickness_A": 12.5, "partner_thickness_A": 8.9, "wire_atoms_in_a_full_layer": 14, "wire_atoms_added_at_the_interface": -1, "wires_outer_layers": [{"atoms": 13, "spacing_from_the_partners_first_layer_A": 1.28}], "pairs_across_the_interface": {"W-N": {"shortest_A": 2.06, "within_2.8_A": {"pairs_per_nm2": 39.2, "mean_A": 2.14}}, "W-Ti": {"shortest_A": 2.92, "within_3.86_A": {"pairs_per_nm2": 39.2, "mean_A": 3.08}}}, "work_of_separation_J_m2": 4.9, "parted_face": "The faces keep the interface's own arrangement or number of atoms, so they aren't both perfect.", "work_of_adhesion_against_a_perfect_face_J_m2": 4.57, "work_of_parting_one_layer_within_the_wire_J_m2": 6.65, "found_by": "learned potentials' searches over translations and the number of the wire's atoms, with the lowest forms relaxed in r²SCAN. The orientation and termination were chosen, and the interface was kept sharp."}, "in_the_perfect_crystal": [{"defect": "O on a site", "searched": {"PET-MAD": {"starts": 5, "forms": 1}, "r²SCAN": {"forms": 1}}, "forms": [{"form": "A", "O": {"neighbours_A": {"W": [2.05, 2.21, 2.21, 2.21, 2.21]}, "next_atom_beyond_those_A": 3.44, "Voronoi_volume_A3": 13.7, "from_the_nearest_W_site_A": 1.29, "Bader_charge_e": -1.23}, "over_the_lowest_form_eV": {"r²SCAN": 0.0}}], "lowest_form_over_the_lowest_state_of_O_here_eV": {"r²SCAN": 0.28, "PBEsol": 0.25, "RPBE": 0.18}}, {"defect": "O as an interstitial", "searched": {"PET-MAD": {"starts": 22, "forms": 2, "paths": 61}, "r²SCAN": {"forms": 1, "paths": 6, "further_tops_looked_at": 6}}, "forms": [{"form": "A", "O": {"neighbours_A": {"W": [1.95, 1.95, 1.95, 1.96]}, "next_atom_beyond_those_A": 2.91, "Voronoi_volume_A3": 10.2, "Bader_charge_e": -1.31}, "over_the_lowest_form_eV": {"r²SCAN": 0.0}}], "lowest_form_over_the_lowest_state_of_O_here_eV": {"r²SCAN": 0.0, "PBEsol": 0.0, "RPBE": 0.0}, "main_hops": [{"hop": 1, "between_forms": ["A", "A"], "atoms_that_move_A": [["O", 1.12]], "O_at_the_top": {"neighbours_A": {"W": [1.92, 1.92, 2.01, 2.27, 2.28]}, "next_atom_beyond_those_A": 2.69, "Voronoi_volume_A3": 10.0, "Bader_charge_e": -1.32}, "top_over_its_two_ends_eV": {"r²SCAN": [0.17, 0.17]}, "top_over_the_lowest_form_eV": {"r²SCAN": 0.17}}], "lowest_route_in_any_direction": {"hops_in_a_repeat": 3, "repeat_A": 2.74, "highest_hop": 1, "migration_barrier_eV": {"r²SCAN": 0.17, "PBEsol": 0.2, "RPBE": 0.21}}}], "at_the_interface": [{"defect": "O on a site", "searched": {"PET-MAD": {"starts": 43, "forms": 28}, "r²SCAN": {"forms": 5}}, "forms": [{"form": "A", "O": {"height_A": -1.44, "neighbours_A": {"W": [2.07, 2.09, 2.15, 2.23]}, "next_atom_beyond_those_A": 2.53, "Voronoi_volume_A3": 12.4, "from_the_nearest_W_site_A": 1.63, "Bader_charge_e": -1.24}, "over_the_lowest_form_eV": {"r²SCAN": 0.0}}, {"form": "B", "O": {"height_A": -1.46, "neighbours_A": {"W": [2.08, 2.11, 2.13, 2.18]}, "next_atom_beyond_those_A": 2.48, "Voronoi_volume_A3": 12.4, "from_the_nearest_W_site_A": 1.72, "Bader_charge_e": -1.24}, "over_the_lowest_form_eV": {"r²SCAN": 0.05}}, {"form": "C", "O": {"height_A": -1.42, "neighbours_A": {"W": [2.05, 2.06, 2.18, 2.31]}, "next_atom_beyond_those_A": 2.59, "Voronoi_volume_A3": 12.6, "from_the_nearest_W_site_A": 1.51, "Bader_charge_e": -1.23}, "over_the_lowest_form_eV": {"r²SCAN": 0.08}}], "lowest_form_over_the_lowest_state_of_O_here_eV": {"r²SCAN": 0.0, "PBEsol": 0.18, "RPBE": 0.0}}, {"defect": "O as an interstitial", "searched": {"PET-MAD": {"starts": 224, "forms": 106, "paths": 454}, "r²SCAN": {"forms": 20, "paths": 13, "further_tops_looked_at": 9}}, "forms": [{"form": "A", "O": {"height_A": -1.41, "neighbours_A": {"W": [2.01, 2.07, 2.1, 2.16, 2.2]}, "next_atom_beyond_those_A": 2.65, "Voronoi_volume_A3": 10.1, "Bader_charge_e": -1.29}, "over_the_lowest_form_eV": {"r²SCAN": 0.0}}, {"form": "B", "O": {"height_A": -1.42, "neighbours_A": {"W": [2.02, 2.09, 2.12, 2.15, 2.16]}, "next_atom_beyond_those_A": 2.65, "Voronoi_volume_A3": 10.1, "Bader_charge_e": -1.29}, "over_the_lowest_form_eV": {"r²SCAN": 0.02}}, {"form": "C", "O": {"height_A": -1.41, "neighbours_A": {"W": [2.0, 2.05, 2.06, 2.2, 2.23]}, "next_atom_beyond_those_A": 2.63, "Voronoi_volume_A3": 10.2, "Bader_charge_e": -1.29}, "over_the_lowest_form_eV": {"r²SCAN": 0.06}}, {"form": "D", "O": {"height_A": -1.18, "neighbours_A": {"W": [1.97, 1.99, 2.04, 2.04]}, "next_atom_beyond_those_A": 2.44, "Voronoi_volume_A3": 10.5, "Bader_charge_e": -1.27}, "over_the_lowest_form_eV": {"r²SCAN": 0.11}}, {"form": "E", "O": {"height_A": -1.19, "neighbours_A": {"W": [1.98, 1.99, 2.04, 2.04]}, "next_atom_beyond_those_A": 2.47, "Voronoi_volume_A3": 10.4, "Bader_charge_e": -1.27}, "over_the_lowest_form_eV": {"r²SCAN": 0.14}}, {"form": "F", "O": {"height_A": -1.4, "neighbours_A": {"W": [2.0, 2.04, 2.04, 2.26, 2.27]}, "next_atom_beyond_those_A": 2.62, "Voronoi_volume_A3": 10.3, "Bader_charge_e": -1.28}, "over_the_lowest_form_eV": {"r²SCAN": 0.26}}, {"form": "G", "O": {"height_A": -1.64, "neighbours_A": {"W": [2.01, 2.02, 2.02, 2.11, 2.21], "N": [2.37]}, "next_atom_beyond_those_A": 2.85, "Voronoi_volume_A3": 10.0, "Bader_charge_e": -1.3}, "over_the_lowest_form_eV": {"r²SCAN": 1.13}}, {"form": "H", "O": {"height_A": -2.03, "neighbours_A": {"W": [1.96, 2.01, 2.06, 2.08]}, "next_atom_beyond_those_A": 2.46, "Voronoi_volume_A3": 10.4, "Bader_charge_e": -1.29}, "over_the_lowest_form_eV": {"r²SCAN": 1.22}}, {"form": "I", "O": {"height_A": -1.63, "neighbours_A": {"W": [1.99, 1.99, 2.02, 2.16, 2.25], "N": [2.37]}, "next_atom_beyond_those_A": 2.88, "Voronoi_volume_A3": 10.1, "Bader_charge_e": -1.3}, "over_the_lowest_form_eV": {"r²SCAN": 1.26}}], "lowest_form_over_the_lowest_state_of_O_here_eV": {"r²SCAN": 0.12, "PBEsol": 0.0, "RPBE": 0.28}, "main_hops": [{"hop": 1, "between_forms": ["H", "C"], "atoms_that_move_A": [["O", 1.47]], "O_at_the_top": {"height_A": -2.0, "neighbours_A": {"W": [2.06, 2.08, 2.16, 2.2, 2.31, 2.42], "N": [2.67]}, "next_atom_beyond_those_A": 2.96, "Voronoi_volume_A3": 10.5, "Bader_charge_e": -1.28}, "top_over_its_two_ends_eV": {"r²SCAN": [0.31, 1.47]}, "top_over_the_lowest_form_eV": {"r²SCAN": 1.53}}, {"hop": 2, "between_forms": ["I", "E"], "atoms_that_move_A": [["O", 1.84]], "O_at_the_top": {"height_A": -1.19, "neighbours_A": {"W": [1.93, 1.93, 1.97, 2.34], "N": [2.25]}, "next_atom_beyond_those_A": 2.74, "Voronoi_volume_A3": 10.8, "Bader_charge_e": -1.24}, "top_over_its_two_ends_eV": {"r²SCAN": [0.37, 1.48]}, "top_over_the_lowest_form_eV": {"r²SCAN": 1.63}}, {"hop": 3, "between_forms": ["F", "C"], "atoms_that_move_A": [["O", 2.91]], "O_at_the_top": {"height_A": -1.18, "neighbours_A": {"W": [1.92, 1.94, 1.97, 2.36], "N": [2.26]}, "next_atom_beyond_those_A": 2.77, "Voronoi_volume_A3": 10.9, "Bader_charge_e": -1.24}, "top_over_its_two_ends_eV": {"r²SCAN": [1.47, 1.67]}, "top_over_the_lowest_form_eV": {"r²SCAN": 1.73}}, {"hop": 4, "between_forms": ["G", "D"], "atoms_that_move_A": [["O", 1.74]], "O_at_the_top": {"height_A": -1.21, "neighbours_A": {"W": [1.93, 1.94, 1.97, 2.32], "N": [2.25]}, "next_atom_beyond_those_A": 2.75, "Voronoi_volume_A3": 10.7, "Bader_charge_e": -1.25}, "top_over_its_two_ends_eV": {"r²SCAN": [0.6, 1.62]}, "top_over_the_lowest_form_eV": {"r²SCAN": 1.73}}], "lowest_route_along_[-111]": {"hops_in_a_repeat": 7, "repeat_A": {"[-111]": 7.32, "[1-12]": 2.59}, "highest_hop": 4, "migration_barrier_eV": {"r²SCAN": 1.73, "PBEsol": 1.87, "RPBE": 1.55}}, "lowest_route_along_[1-12]": {"hops_in_a_repeat": 7, "repeat_A": {"[-111]": 7.32, "[1-12]": 2.59}, "highest_hop": 4, "migration_barrier_eV": {"r²SCAN": 1.73, "PBEsol": 1.87, "RPBE": 1.55}}}], "result": {"in the perfect crystal": {"carried_in_r²SCAN_by": "O as an interstitial", "activation_energy_eV": {"r²SCAN": 0.17, "PBEsol": 0.2, "RPBE": 0.21}}, "along [-111]": {"carried_in_r²SCAN_by": "O as an interstitial", "activation_energy_eV": {"r²SCAN": 1.85, "PBEsol": 1.87, "RPBE": 1.83}}, "along [1-12]": {"carried_in_r²SCAN_by": "O as an interstitial", "activation_energy_eV": {"r²SCAN": 1.85, "PBEsol": 1.87, "RPBE": 1.83}}, "segregation_energy_eV_negative_if_bound": {"r²SCAN": -2.77, "PBEsol": -2.32, "RPBE": -2.54}, "easiest_top_over_the_lowest_state_in_the_perfect_crystal_eV": {"r²SCAN": -0.92, "PBEsol": -0.46, "RPBE": -0.71}, "easiest_direction_less_the_perfect_crystal_eV": {"r²SCAN": 1.69, "PBEsol": 1.66, "RPBE": 1.62}, "agreement": "The methods agree on the sign. In r²SCAN, PBEsol and RPBE the activation energy is higher along the interface. They span 0.07 eV, or 4% of the largest.", "with_the_segregation_energy_counted": {"about": "That difference plus the segregation energy is the change in the activation energy of the flux of O, while it's dilute and in equilibrium with the perfect crystal. A strongly bound one soon fills its sites, and then gains less.", "easiest_direction_less_the_perfect_crystal_eV": {"r²SCAN": -1.09, "PBEsol": -0.66, "RPBE": -0.92}, "agreement": "The methods agree on the sign. In r²SCAN, PBEsol and RPBE that flux has a lower activation energy along the interface. They span 0.43 eV, or 39% of the largest."}, "log10_rates": {"about": "The common logarithm of (kT/h) exp(−E/kT), per second, with that activation energy as E. The prefactor is assumed, and entropies and correlation are left out, so it may be off by a few powers of ten.", "at_100_C": {"easiest direction": {"r²SCAN": -12.1, "PBEsol": -12.4, "RPBE": -11.8, "spread": 0.6}, "perfect crystal": {"r²SCAN": 10.6, "PBEsol": 10.2, "RPBE": 10.1, "spread": 0.5}}, "at_400_C": {"easiest direction": {"r²SCAN": -0.7, "PBEsol": -0.9, "RPBE": -0.6, "spread": 0.3}, "perfect crystal": {"r²SCAN": 11.9, "PBEsol": 11.6, "RPBE": 11.6, "spread": 0.3}}}}, "structures": {"of": "O as an interstitial, at the interface, relaxed in r²SCAN", "cell_A": [[7.3182, 2.5874, 0.0], [-1.8296, 12.9369, 0.0], [-1.0014, -1.0254, 21.429]], "interface_at_z_A": 10.71, "symbols": "W W W W W W W W W W W W W W Ti Ti Ti Ti Ti Ti Ti Ti Ti Ti Ti Ti Ti N N N N N N N N N N N N N W W W W W W W W W W W W W W W W W W W W W W W W W W W W W W W W W W W W W W W W W W W W W W W W W W W W W W W W W W W W W W W W W W W W W N N N N N N N N N N N N N Ti Ti Ti Ti Ti Ti Ti Ti Ti Ti Ti Ti Ti N N N N N N N N N N N N N Ti Ti Ti Ti Ti Ti Ti Ti Ti Ti Ti Ti Ti N N N N N N N N N N N N N O", "lowest_form_A": [[0.14, 1.27, 20.3], [2.03, 3.8, 20.24], [0.93, 6.33, 20.18], [-0.01, 8.99, 20.29], [-0.68, 11.68, 20.14], [4.75, 3.86, 20.36], [3.75, 6.35, 20.19], [2.67, 8.92, 20.18], [1.97, 11.6, 20.2], [2.92, 1.26, 20.31], [-0.76, 3.79, 20.21], [-1.88, 6.33, 20.17], [4.62, 11.54, 20.3], [3.88, 14.3, 20.14], [2.37, 3.55, 17.48], [4.05, 0.95, 17.67], [-0.59, 3.53, 17.45], [1.04, 0.9, 17.59], [0.82, 11.27, 17.5], [2.34, 8.73, 17.38], [5.38, 3.43, 17.73], [-2.15, 11.24, 17.52], [-0.59, 8.7, 17.43], [0.89, 6.17, 17.42], [3.78, 11.28, 17.46], [5.28, 8.75, 17.4], [3.82, 6.14, 17.43], [0.68, 2.84, 18.88], [0.8, 12.8, 18.81], [5.16, 5.41, 18.86], [-0.23, -0.15, 18.84], [-0.63, 10.28, 18.65], [0.98, 7.9, 18.76], [3.52, 2.85, 18.96], [3.75, 12.8, 18.76], [-2.06, 7.8, 18.64], [-0.55, 5.39, 18.8], [2.31, 10.33, 18.61], [3.89, 7.94, 18.78], [2.3, 5.41, 18.82], [0.2, 1.01, 1.09], [2.02, 3.6, 1.08], [1.06, 6.16, 1.04], [0.14, 8.73, 1.01], [-0.77, 11.38, 0.99], [4.78, 3.6, 1.11], [3.82, 6.17, 1.06], [2.88, 8.73, 1.02], [1.98, 11.35, 0.99], [2.93, 1.01, 1.07], [6.59, 6.19, 1.1], [5.62, 8.74, 1.02], [4.71, 11.33, 0.99], [3.83, 13.96, 1.03], [2.92, 12.64, 3.28], [6.59, 2.29, 3.3], [5.66, 4.89, 3.31], [4.71, 7.47, 3.29], [3.79, 10.05, 3.26], [0.18, 12.64, 3.28], [1.09, 2.3, 3.31], [0.15, 4.88, 3.3], [-0.78, 7.46, 3.27], [5.64, 12.64, 3.26], [3.84, 2.29, 3.31], [2.9, 4.88, 3.31], [1.96, 7.46, 3.28], [1.05, 10.05, 3.26], [1.99, 11.34, 5.5], [3.84, 13.94, 5.52], [4.76, 3.59, 5.53], [3.81, 6.18, 5.53], [2.88, 8.75, 5.5], [-0.75, 11.35, 5.51], [0.19, 1.01, 5.52], [-0.75, 3.6, 5.53], [5.62, 8.75, 5.51], [4.73, 11.33, 5.5], [2.92, 1.0, 5.52], [2.0, 3.6, 5.53], [1.06, 6.17, 5.52], [0.14, 8.74, 5.5], [1.0, 10.01, 7.72], [2.91, 12.56, 7.69], [3.9, 2.34, 7.77], [2.95, 4.87, 7.79], [1.93, 7.44, 7.78], [-1.69, 10.01, 7.75], [6.71, 2.33, 7.78], [5.71, 4.92, 7.76], [4.69, 7.46, 7.79], [3.75, 10.02, 7.74], [0.23, 12.67, 7.76], [1.16, 2.32, 7.77], [0.17, 4.86, 7.79], [-0.83, 7.41, 7.74], [2.56, 8.75, 10.02], [3.89, 11.32, 10.12], [1.9, 13.74, 10.04], [2.38, 3.44, 10.05], [1.05, 6.08, 10.03], [-0.42, 8.65, 10.04], [5.26, 13.76, 10.15], [5.29, 3.71, 10.07], [3.9, 6.11, 10.05], [0.86, 11.24, 10.11], [0.9, 0.89, 10.11], [-0.49, 3.49, 10.06], [5.47, 8.71, 10.03], [3.6, 13.08, 11.32], [5.36, 10.46, 11.3], [0.6, 13.01, 11.42], [2.36, 10.47, 11.33], [3.95, 7.85, 11.32], [5.35, 5.27, 11.41], [-0.62, 10.42, 11.37], [1.02, 7.85, 11.3], [2.44, 5.2, 11.36], [3.88, 2.64, 11.36], [-0.45, 5.24, 11.34], [0.96, 2.62, 11.4], [-0.54, 0.1, 11.38], [5.42, 1.8, 12.64], [5.18, 12.17, 12.63], [2.49, 1.8, 12.72], [2.25, 12.16, 12.66], [3.82, 9.59, 12.57], [5.36, 6.94, 12.64], [-0.75, 12.18, 12.67], [0.83, 9.6, 12.59], [2.41, 6.98, 12.6], [3.89, 4.35, 12.69], [-0.54, 7.0, 12.58], [0.96, 4.36, 12.66], [-0.45, 1.76, 12.71], [2.16, 13.88, 13.86], [3.75, 11.3, 13.79], [1.02, 0.92, 13.89], [0.78, 11.3, 13.82], [2.36, 8.71, 13.76], [3.87, 6.1, 13.82], [-2.2, 11.3, 13.83], [-0.6, 8.71, 13.77], [0.93, 6.11, 13.78], [2.44, 3.51, 13.87], [5.3, 8.7, 13.76], [-0.51, 3.5, 13.85], [5.39, 3.5, 13.87], [3.94, 2.64, 15.16], [3.67, 13.0, 15.06], [0.97, 2.65, 15.08], [0.71, 13.01, 15.1], [2.31, 10.41, 15.0], [3.84, 7.82, 15.04], [-0.44, 0.06, 15.14], [-0.66, 10.4, 15.04], [0.9, 7.82, 15.02], [2.39, 5.24, 15.05], [5.26, 10.43, 15.0], [-0.54, 5.24, 15.06], [5.34, 5.23, 15.09], [2.49, 1.77, 16.4], [2.24, 12.15, 16.3], [-0.49, 1.76, 16.4], [-0.72, 12.13, 16.32], [0.85, 9.56, 16.22], [2.37, 6.98, 16.23], [5.45, 1.77, 16.39], [-2.11, 9.55, 16.25], [-0.58, 6.99, 16.21], [0.91, 4.39, 16.3], [3.8, 9.57, 16.21], [5.3, 6.98, 16.26], [3.9, 4.36, 16.37], [3.51, 14.79, 9.3]], "top_of_the_easiest_route_A": [[0.14, 1.27, 20.3], [2.03, 3.8, 20.24], [0.93, 6.33, 20.18], [-0.01, 8.99, 20.29], [-0.68, 11.68, 20.14], [4.75, 3.86, 20.36], [3.75, 6.35, 20.19], [2.67, 8.92, 20.18], [1.97, 11.6, 20.2], [2.92, 1.26, 20.31], [-0.76, 3.79, 20.21], [-1.88, 6.33, 20.17], [4.62, 11.54, 20.3], [3.88, 14.3, 20.14], [2.37, 3.55, 17.48], [4.05, 0.95, 17.67], [-0.59, 3.53, 17.45], [1.04, 0.9, 17.59], [0.82, 11.27, 17.5], [2.34, 8.73, 17.38], [5.38, 3.43, 17.73], [-2.15, 11.24, 17.52], [-0.59, 8.7, 17.43], [0.89, 6.17, 17.42], [3.78, 11.28, 17.46], [5.28, 8.75, 17.4], [3.82, 6.14, 17.43], [0.68, 2.84, 18.88], [0.8, 12.8, 18.81], [5.16, 5.41, 18.86], [-0.23, -0.15, 18.84], [-0.63, 10.28, 18.65], [0.98, 7.9, 18.76], [3.52, 2.85, 18.96], [3.75, 12.8, 18.76], [-2.06, 7.8, 18.64], [-0.55, 5.39, 18.8], [2.31, 10.33, 18.61], [3.89, 7.94, 18.78], [2.3, 5.41, 18.82], [0.21, 1.0, 1.08], [2.04, 3.59, 1.08], [1.07, 6.15, 1.03], [0.15, 8.72, 1.01], [-0.76, 11.37, 0.99], [4.79, 3.59, 1.1], [3.83, 6.16, 1.05], [2.89, 8.72, 1.02], [1.99, 11.35, 0.98], [2.94, 1.0, 1.07], [6.6, 6.18, 1.09], [5.63, 8.73, 1.02], [4.72, 11.32, 0.99], [3.84, 13.95, 1.03], [2.94, 12.62, 3.26], [6.61, 2.28, 3.29], [5.68, 4.87, 3.31], [4.74, 7.45, 3.28], [3.81, 10.03, 3.25], [0.2, 12.63, 3.27], [1.11, 2.29, 3.31], [0.18, 4.87, 3.29], [-0.76, 7.44, 3.25], [5.67, 12.63, 3.24], [3.86, 2.28, 3.3], [2.93, 4.87, 3.3], [1.99, 7.45, 3.27], [1.08, 10.04, 3.25], [2.03, 11.34, 5.49], [3.86, 13.93, 5.48], [4.78, 3.58, 5.52], [3.84, 6.16, 5.52], [2.92, 8.73, 5.5], [-0.71, 11.33, 5.48], [0.21, 0.99, 5.52], [-0.72, 3.57, 5.52], [5.66, 8.72, 5.48], [4.76, 11.32, 5.46], [2.96, 0.99, 5.52], [2.03, 3.58, 5.52], [1.1, 6.15, 5.51], [0.2, 8.73, 5.47], [1.14, 10.04, 7.69], [2.99, 12.64, 7.77], [3.93, 2.3, 7.75], [2.97, 4.85, 7.79], [2.0, 7.42, 7.78], [-1.64, 10.03, 7.58], [6.68, 2.32, 7.74], [5.74, 4.87, 7.78], [4.73, 7.43, 7.78], [3.84, 10.02, 7.74], [0.27, 12.66, 7.76], [1.19, 2.29, 7.77], [0.2, 4.82, 7.77], [-0.75, 7.36, 7.66], [2.59, 8.74, 10.07], [3.68, 11.18, 10.17], [2.03, 13.78, 10.11], [2.4, 3.42, 10.07], [1.06, 5.95, 10.02], [-0.07, 8.49, 9.81], [4.96, 14.01, 10.19], [5.25, 3.48, 10.07], [3.94, 6.06, 10.04], [0.62, 11.23, 10.16], [0.93, 0.87, 10.1], [-0.51, 3.44, 10.05], [5.5, 8.72, 10.01], [3.59, 13.05, 11.4], [5.38, 10.55, 11.2], [0.61, 13.03, 11.43], [2.2, 10.5, 11.37], [3.96, 7.81, 11.31], [5.36, 5.19, 11.38], [-0.79, 10.68, 11.61], [1.05, 7.75, 11.31], [2.47, 5.18, 11.37], [3.86, 2.62, 11.41], [-0.46, 5.21, 11.33], [0.95, 2.61, 11.4], [-0.55, 0.12, 11.44], [5.42, 1.8, 12.71], [5.18, 12.15, 12.6], [2.47, 1.79, 12.72], [2.21, 12.19, 12.68], [3.8, 9.59, 12.53], [5.35, 6.94, 12.62], [-0.74, 12.2, 12.8], [0.78, 9.59, 12.54], [2.4, 6.97, 12.61], [3.9, 4.36, 12.69], [-0.6, 7.01, 12.54], [0.96, 4.36, 12.65], [-0.47, 1.78, 12.72], [2.14, 13.88, 13.89], [3.72, 11.29, 13.79], [1.01, 0.98, 13.94], [0.77, 11.3, 13.85], [2.33, 8.7, 13.75], [3.87, 6.1, 13.81], [-2.22, 11.3, 13.88], [-0.62, 8.71, 13.76], [0.91, 6.11, 13.77], [2.44, 3.52, 13.88], [5.29, 8.7, 13.75], [-0.51, 3.51, 13.84], [5.38, 3.51, 13.9], [3.93, 2.64, 15.16], [3.65, 13.0, 15.08], [0.96, 2.67, 15.1], [0.7, 13.04, 15.15], [2.29, 10.39, 15.0], [3.84, 7.82, 15.03], [-0.44, 0.09, 15.17], [-0.69, 10.4, 15.06], [0.88, 7.82, 15.01], [2.39, 5.25, 15.07], [5.24, 10.42, 15.0], [-0.54, 5.24, 15.05], [5.33, 5.24, 15.1], [2.48, 1.78, 16.41], [2.24, 12.15, 16.31], [-0.5, 1.77, 16.42], [-0.72, 12.13, 16.34], [0.84, 9.56, 16.22], [2.36, 6.99, 16.23], [5.45, 1.78, 16.4], [-2.12, 9.54, 16.26], [-0.58, 6.99, 16.21], [0.91, 4.4, 16.3], [3.79, 9.57, 16.2], [5.3, 6.99, 16.26], [3.9, 4.37, 16.37], [-1.24, 10.02, 9.51]]}, "run_times": ["search for forms and paths on the learned potential PET-MAD, 23 runs (128 to 175 atoms): 1 to 2,109 s each on 8 vCPUs (AMD EPYC, Intel Xeon).", "search for forms and paths on the learned potential PET-MAD (175 atoms): 6,391 s on 16 vCPUs (AMD EPYC).", "force constants on the learned potential PET-MAD, from which DFT's optimiser starts, 13 runs (174 to 175 atoms): 39 to 367 s each on 8 vCPUs (AMD EPYC, Intel Xeon).", "r²SCAN relaxations of forms, paths and saddles in the DFT code, 15 runs (174 to 175 atoms): 15 to 397 s each on one H100.", "r²SCAN single point, with a search for lower electronic states, in the DFT code, 20 runs (128 to 175 atoms): 40 to 62 s each on one H100.", "PBEsol stresses of the perfect crystal, for its lattice, in the DFT code (1 atoms): 4 s on 16 vCPUs (AMD EPYC).", "PBEsol single point, with a search for lower electronic states, in the DFT code, 10 runs (128 to 175 atoms): 16 to 34 s each on one H100.", "RPBE stresses of the perfect crystal, for its lattice, in the DFT code (1 atoms): 5 s on 16 vCPUs (AMD EPYC).", "RPBE single point, with a search for lower electronic states, in the DFT code, 10 runs (128 to 175 atoms): 16 to 54 s each on one H100.", "r²SCAN relaxations of forms, paths and saddles in the DFT code, 14 runs (128 to 129 atoms): 127 to 3,894 s each on 8 vCPUs (AMD EPYC, AMD EPYC 9755, Intel Xeon).", "r²SCAN single point, with a search for lower electronic states, in the DFT code (128 atoms): 533 s on 16 vCPUs (AMD EPYC).", "PBEsol single point, with a search for lower electronic states, in the DFT code (128 atoms): 125 s on 16 vCPUs (AMD EPYC).", "RPBE single point, with a search for lower electronic states, in the DFT code (128 atoms): 130 s on 16 vCPUs (AMD EPYC)."]}